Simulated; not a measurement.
{"property": "segregation of a dopant, solute or vacancy to a planar fault", "host": "AlN", "host_structure": "wurtzite", "fault": "inversion domain boundary of the type IDB* on (1 0 -1 0)", "guest": "P on a site of N, neutral", "series": ["Guests on sites of N at the inversion domain boundary of the type IDB* on (1 0 -1 0) in wurtzite AlN"], "definition": "A segregation energy is that of the cell with the guest at a site, less that with it at the reference, 9.0 Å from the fault's middle. A negative one means that the fault binds the guest. The two elements change places across the boundary, and one side is shifted by c/2, so that as built no like atoms bond. The record is for this charge alone, which needn't be the stable one.", "method": "r²SCAN, with plane waves and PAW, in a fixed periodic cell of 336 sites, in which the faults lie 19 Å apart and the guest 9.3 Å from its images. The learned potential PET-MAD, which knows no charge, relaxed 24 starts, with the guest or its neighbours pushed off each site. r²SCAN relaxed every atom, from each ideal site, shaken and without symmetry. The plane waves faded out smoothly about a cutoff of 510 eV, with Gaussian smearing of 0.01 eV, and energies are taken to zero width. The k-mesh was 2×2×1, shifted off Γ. The DFT code's search for lower electronic states ran on each final structure, and included magnetic ones. HSE06 and PBEsol repeated the main sites as single points on r²SCAN's structures, at 480 and 480 eV. The structures were scaled by 1.002 for PBEsol, which brings the pure host to that functional's own volume. There is no spin–orbit coupling, and no vibration or temperature. Neighbours are listed out to 2.30 Å, or to 1.22 times the nearest one's distance if that is more.", "known_errors": "No segregation energy has been checked against a measurement. Wider or longer cells moved ten guests' energies by 0.003 eV (3%) on average, and at most by 0.019. A search with about three times the starts, and harder shakes, changed one of 32 cases drawn at random by over 0.01 eV: an interstitial H, by 0.08. None of those guests had a lone pair.", "segregation_energy_on_the_site_nearest_the_fault's_middle_eV": {"r2SCAN": 0.109, "HSE06": 0.126, "PBEsol": 0.082}, "agreement": "The methods agree on the sign. They span 0.044, or 42% of their mean size.", "lowest_site_near_the_fault": {"height_ang": -3.6, "segregation_energy_eV": {"r2SCAN": -0.03, "HSE06": -0.029, "PBEsol": -0.026}}, "sites": [{"height_ang": -0.94, "segregation_energy_eV": {"r2SCAN": 0.109, "HSE06": 0.126, "PBEsol": 0.082}, "r2SCAN": {"without_the_guest": {"neighbours_ang": "2 Al at 1.871, 1 Al at 1.883, 1 Al at 1.921", "bader_charge_e": -2.5}, "neighbours_ang": "2 Al at 2.163, 1 Al at 2.175, 1 Al at 2.281", "move_off_the_site_ang": 0.18, "bader_charge_e": -2.39, "gap_on_a_mesh_that_misses_the_band_edges_eV": 4.75}}, {"height_ang": -1.81, "segregation_energy_eV": {"r2SCAN": 0.14, "HSE06": 0.141, "PBEsol": 0.142}, "r2SCAN": {"without_the_guest": {"neighbours_ang": "2 Al at 1.874, 2 Al at 1.892", "bader_charge_e": -2.51}, "neighbours_ang": "2 Al at 2.165, 1 Al at 2.194, 1 Al at 2.210", "move_off_the_site_ang": 0.05, "bader_charge_e": -2.38, "gap_on_a_mesh_that_misses_the_band_edges_eV": 4.9}}, {"height_ang": -3.6, "segregation_energy_eV": {"r2SCAN": -0.03, "HSE06": -0.029, "PBEsol": -0.026}, "r2SCAN": {"without_the_guest": {"neighbours_ang": "2 Al at 1.887, 2 Al at 1.897", "bader_charge_e": -2.5}, "neighbours_ang": "2 Al at 2.178, 1 Al at 2.195, 1 Al at 2.219", "move_off_the_site_ang": 0.04, "bader_charge_e": -2.37, "gap_on_a_mesh_that_misses_the_band_edges_eV": 4.89}}, {"height_ang": -4.5, "segregation_energy_eV": {"r2SCAN": 0.004}, "r2SCAN": {"without_the_guest": {"neighbours_ang": "3 Al at 1.888, 1 Al at 1.901", "bader_charge_e": -2.5}, "neighbours_ang": "2 Al at 2.177, 1 Al at 2.185, 1 Al at 2.220", "move_off_the_site_ang": 0.04, "bader_charge_e": -2.37, "gap_on_a_mesh_that_misses_the_band_edges_eV": 4.91}}, {"height_ang": -7.19, "segregation_energy_eV": {"r2SCAN": 0.001}, "r2SCAN": {"without_the_guest": {"neighbours_ang": "3 Al at 1.888, 1 Al at 1.900", "bader_charge_e": -2.5}, "neighbours_ang": "2 Al at 2.177, 1 Al at 2.184, 1 Al at 2.219", "move_off_the_site_ang": 0.04, "bader_charge_e": -2.37, "gap_on_a_mesh_that_misses_the_band_edges_eV": 4.92}}, {"height_ang": 8.98, "role": "the reference", "stands_at_eV": 0.0, "r2SCAN": {"without_the_guest": {"neighbours_ang": "3 Al at 1.888, 1 Al at 1.900", "bader_charge_e": -2.5}, "neighbours_ang": "2 Al at 2.177, 1 Al at 2.184, 1 Al at 2.219", "move_off_the_site_ang": 0.04, "bader_charge_e": -2.37, "gap_on_a_mesh_that_misses_the_band_edges_eV": 4.92}}], "relaxation_volume_at_the_reference_from_the_cell's_pressure_r2SCAN_ang3": 15.3, "clean_fault_r2SCAN": {"energy_mJ_per_m2": 245, "expansion_along_the_normal_ang": 0.029, "volume_for_each_site_ang3": 10.42}, "perfect_crystal_r2SCAN": {"space_group": "P6_3mc (186)", "unstrained_cell_to_which_the_indices_refer": {"a_ang": 3.107, "b_ang": 3.107, "c_ang": 4.979, "alpha": 90.0, "beta": 90.0, "gamma": 120.0}, "bulk_modulus_at_fixed_shape_and_sites_GPa": 211, "unstrained_gap_eV": 4.91}, "structures_r2SCAN": {"about": "The atoms are those nearest the guest, in Å from it, with z along the fault's normal.", "cell_ang": [[9.321, 0.0, 0.0], [0.0, 9.958, 0.0], [0.0, 0.0, 37.73]], "at_a_height_of_-0.94_ang": ["P 0.000 0.000 0.000", "Al -1.798 -0.529 -1.079", "Al 1.798 -0.529 -1.079", "Al 0.000 0.400 2.138", "Al 0.000 2.281 -0.001", "Al 0.000 -2.789 -0.068", "N 0.000 2.299 1.909", "N -1.622 -2.398 -0.999", "N 1.622 -2.398 -0.999", "N 3.161 0.178 -0.053", "N -3.161 0.178 -0.053", "N -1.599 0.164 -2.801", "N 1.599 0.163 -2.801", "N -1.591 -0.279 2.811", "N 1.591 -0.279 2.811", "N -1.568 2.725 -0.933", "N 1.568 2.725 -0.933", "N 0.000 -2.774 1.837"], "at_the_reference": ["P 0.000 0.000 0.000", "Al 1.763 0.720 1.055", "Al -1.763 0.720 1.055", "Al 0.000 0.722 -2.061", "Al 0.000 -2.219 0.015", "Al 0.000 3.048 0.014", "N 0.000 -2.559 -1.837", "N 3.156 0.027 0.025", "N -3.157 0.027 0.025", "N 1.594 -2.560 0.948", "N -1.594 -2.560 0.948", "N 0.000 2.595 -1.849", "N 1.585 0.031 -2.773", "N 1.601 2.594 0.954", "N -1.585 0.031 -2.773", "N -1.601 2.594 0.954", "N 1.600 0.030 2.787", "N -1.600 0.030 2.787"]}, "run_times": ["r²SCAN relaxation of the perfect crystal, in the DFT code (4 atoms): 10 s on 8 vCPUs (AMD EPYC).", "a search of a boundary's structures on the learned potential PET-MAD (56 atoms): 50 s on 16 vCPUs (AMD EPYC).", "r²SCAN relaxation of a fault, with single points of it and of the perfect crystal, in the DFT code (56 atoms): 285 s on 16 vCPUs (AMD EPYC).", "a search of a guest's sites and forms on the learned potential PET-MAD (336 atoms): 217 s on 16 vCPUs (Intel Xeon).", "r²SCAN runs of the wide cell without a guest, in the DFT code, 2 runs (336 atoms): 17 to 100 s each on 16 vCPUs (AMD EPYC).", "r²SCAN relaxation and single point of a guest at one site, in the DFT code, 6 runs (336 atoms): 265 to 357 s each on 16 vCPUs (AMD EPYC, AMD EPYC 9R45, Intel Xeon).", "HSE06 single points on r²SCAN's structures, in the DFT code (336 atoms): 78 s on one H100.", "PBEsol search for the perfect crystal's volume, in the DFT code (4 atoms): 4 s on 8 vCPUs (AMD EPYC).", "PBEsol single points on r²SCAN's structures, in the DFT code, 4 runs (336 atoms): 123 to 277 s each on 16 vCPUs (AMD EPYC, Intel Xeon, Intel Xeon 6975P-C)."]}